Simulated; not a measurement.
{"formula": "FrIn3Br8", "space_group": "P-3m1", "property": "Bader charges", "method": {"name": "r²SCAN+rVV10, with Bader's analysis of the density", "program": "our DFT code", "known_error": "In our tests on over 100 crystals, our DFT code's and VASP's mean charges of an element differed by 0.01 e in the median, and by about 0.3 e at most, in perchlorates, where our DFT code's match a calculation with all the electrons."}, "notes": ["Sites are numbered by element in the order of the structure's list, and are given only where an element's atoms differ by 0.05 e or more.", "A Bader charge is not an oxidation state: in a salt it's usually smaller, and in an alloy it also counts how the atoms share the space.", "Our own script averages the atoms' charges, and gives any maximum of the density on a bond between two like atoms of a non-metal or metalloid to those atoms.", "The values leave out spin–orbit coupling.", "The remaining notes are on the crystal's structure and ground state.", "Nearly all the compounds of Fr from which the hull is built are copies of like elements' compounds, so a missing competing phase is likelier than usual.", "The gap of a halide in r²SCAN+rVV10 is typically 25 to 35% too narrow, by our tests."], "structure": {"cell": {"a": 7.899, "c": 10.608}, "sites": [["Fr", "1a", 0, 0, 0], ["In", "1b", 0, 0, 0.5], ["In", "2d", "1/3", "2/3", 0.1949], ["Br", "2d", "1/3", "2/3", 0.9588], ["Br", "6i", 0.1615, 0.8385, 0.2818]], "relaxed_in": "r²SCAN+rVV10", "starting_structure": "a guess, made by putting other elements into another crystal's structure, with its cell estimated from like compounds, by learned potentials and a fit to DFT's volumes"}, "values": {"mean_charges_e": {"Fr": 0.88, "In": 1.24, "Br": -0.58}, "charges_of_unlike_sites_e": {"In1": 0.82, "In2": 1.45}, "mean_basin_volumes_Å3": {"Fr": 47.5, "In": 23.4, "Br": 44.3}}, "ground_state": {"method": "r²SCAN+rVV10", "program": "our DFT code", "energy_above_hull_meV_per_atom": 106, "magnetic_order": "none"}, "notes_on_the_results": {"notes": ["The basins leave out 18% of the cell, where the density is under 0.001 electrons per bohr³."]}, "run_times": {"this_property": ["Our DFT code, r²SCAN+rVV10 single point with Bader charges (12 atoms, 100 k-points): 52 s on 4 vCPUs (Intel Xeon)."]}}